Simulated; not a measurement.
{"material": "Fddd TiSi₂(111) on P6₃mc AlN(10-10)", "family": "metals on semiconductors and insulators", "design": {"substrate": "AlN", "film": "TiSi2", "fit": 1}, "method": "One abrupt interface between two stoichiometric slabs in vacuum, at 0 K, with the film strained to the substrate. Indices are on the axes of each space group's standard setting. Each crystal was relaxed beforehand in r²SCAN+rVV10 in VASP. The learned potential PET-MAD ranked its faces and endings, and with D3 chose the arrangement, and but for magnetic metals and some other magnets set the film's thinning and inner displacements and each slab's far face, which DFT holds as they are. r²SCAN+rVV10 in our DFT code (PAW, 480 eV, dipole correction) relaxed up to 6 Å on each side of the interface, and the same atoms of each slab alone, for up to three pairs of endings. The values are those of the pair with the highest work of separation less the cost of its two cuts, which is the potential's less what the bare slabs gain in DFT. Band edges are those of the unstrained bulk crystals in HSE06, plus any spin–orbit shift from r²SCAN in VASP, lined up by the atoms' potentials in each slab's middle, and followed to the interface along any field there.", "check_against_measurements": {"summary": "The barriers were compared with published measurements on 249 pairs, whatever face was measured and with a pair's two barriers related by its measured gap, and were 0.45 eV off for electrons and 0.53 for holes (root mean square), with the largest misses on wide gaps. Their differences between two substrates under one metal beat predicting none, though for electrons only narrowly without the gaps of over 5 eV, but those between two metals on one substrate didn't: they were 0.44 eV off against 0.38, though 70% of those measured at 0.2 eV or more had the right sign. The works were compared with those of 62 pairs, mostly from liquid drops on ceramics or glass and then raised by 28% (the median by which the solid metals' calculated surface energies exceed their liquids' measured surface tensions), and were 0.76 J/m² too high on average, most of all on nitrides, SiC and diamond, and their differences were worse than predicting none (1.04 against 0.54 J/m²). The dipole is unchecked. Where two metals' barriers were calculated to differ by 0.65 eV or more, the measured difference was typically a third of that, so a ranking of metals is the calculation's, and may not hold in real contacts. The 25 electron barriers that were calculated at 0.6 eV or less, with 1.5 eV or more for holes, were 0.5 eV too low on average. About a fifth of the library was added after this comparison: most of its magnets, ordered alloys and semimetals, every crystal of over 24 atoms, and those with Pr, Nd or a noble gas. Eleven electron barriers with those metals, seven of them Cr's, were then 0.77 eV off, or 0.43 without Cr on BN, which was 2.2 eV too low. Three more were stopped unfinished.", "properties": {"electron barrier": {"bar": "missed, with an error in a change of substrate of 0.63 eV, against a bar of 0.40 and 1.31 for predicting no change", "least_change_taken_as_resolved": "0.65 eV"}, "hole barrier": {"bar": "missed, with an error in a change of substrate of 0.80 eV, against a bar of 0.40 and 1.71 for predicting no change", "least_change_taken_as_resolved": "0.8 eV"}}, "failed": {"a barrier's change between two metals on one substrate": "an error of 0.44 eV, against a bar of 0.40 and 0.38 for predicting no change", "work of separation": "an error in a change of 1.04 J/m², against a bar of 0.45 and 0.54 for predicting no change"}}, "known_limit": "Against measurements of liquid metals on crystals with a gap, this method's works of separation did worse than predicting no change. They are those of ideal, clean faces, and can be many times the measured ones, above all on diamond, SiC and nitrides.", "warnings": ["Nothing tests how far the two crystals would react in time, or whether this interface could be grown. Other faces, endings or oxygen contents can give very different values."], "caution": "Some of these results are doubtful; see the notes after them.", "substrate": {"formula": "AlN", "space_group": "P6_3mc", "lattice_lengths_A": [3.102, 3.102, 4.972], "face": "(10-10)", "cells_in_the_ending": 1, "outer_planes_before_relaxing": "AlN, AlN at 0.9 Å, AlN at 2.7 Å", "on_the_relaxed_bare_face": "each element's outermost atom lies at a depth of 0.0 Å for N and 0.2 Å for Al", "hse06_gap_eV": 5.64, "r2scan_rvv10_gap_without_spin_orbit_coupling_eV": 4.88, "spin_orbit_coupling_included": false, "bare_ionisation_energy_eV": 6.85, "bare_electron_affinity_eV": 1.21}, "film": {"formula": "TiSi2", "space_group": "Fddd", "lattice_lengths_A": [4.777, 8.226, 8.508], "face": "(111)", "cells_in_the_ending": 1, "outer_planes_before_relaxing": "Si, Si at 0.9 Å, Ti at 1.3 Å, Ti at 2.2 Å (the cut goes through a plane of Si₂, and leaves it partly filled, with Si)", "on_the_relaxed_bare_face": "each element's outermost atom lies at a depth of 0.0 Å for Si and 0.9 Å for Ti", "note": "The lattice lengths are the unstrained crystal's, and the bare levels the strained film's.", "bare_work_function_eV": 4.59}, "fit": "4 cells of TiSi₂(111) on 6 of AlN(10-10), with [10-1] along [0001], in 92.5 Å² and 264 atoms; the film is strained by +2.2% and +0.7% in the plane and −0.5% along its normal", "values": {"electron_barrier_eV": 2.32, "hole_barrier_eV": 3.33, "work_of_separation_J_per_m2": 1.81, "shortest_distance_across_A": 1.8, "interface_dipole_eV": 1.06}, "standard_errors": {}, "definitions": {"electron_barrier_eV": "The substrate's conduction edge less the Fermi level.", "hole_barrier_eV": "The Fermi level less the substrate's valence edge.", "work_of_separation_J_per_m2": "The energy to part the interface into two relaxed slabs, with the film still strained.", "shortest_distance_across_A": "The shortest distance between an atom of the substrate and one of the film.", "interface_dipole_eV": "How far joining raises the film's levels against the substrate's, from where a common vacuum level puts them."}, "search": ["the learned potential PET-MAD, with D3's dispersion, relaxed 32 placings, and has a work of separation of 2.09 J/m² for this one", "AlN ends, before relaxing and in one cell of its face, in AlN, AlN at 0.9 Å, AlN at 2.7 Å", "TiSi₂ ends, before relaxing and in one cell of its face, in Si, Si at 0.9 Å, Ti at 1.3 Å, Ti at 2.2 Å (the cut goes through a plane of Si₂, and leaves it partly filled, with Si)"], "other_endings": [], "bonding": "shortest distance across 1.80 Å (Si–N, the film's atom first); contacts within 1.17 times their covalent radii and 0.7 Å of both atoms' shortest: Si–N 5.4 per nm² at 1.80–1.87 Å, Ti–N 1.1 per nm² at 2.19 Å, Si–Al 2.2 per nm² at 2.48–2.53 Å, Ti–Al 2.2 per nm² at 2.83–2.99 Å", "structure": {"cell_A": [[0.0, 4.972, 0.0], [-18.609, 0.0, 0.0], [0.0, 0.0, 46.08]], "symbols": "Al N Al N Al N Al N Al N Al N Al N Al N Al N Al N Al N Al N Al N Al N Al N Al N Al N Al N Al N Al N Al N Al N Al N Al N Al N Al N Al N Al N Al N Al N Al N Al N Al N Al N Al N Al N Al N Al N Al N Al N Al N Al N Al N Al N Al N Al N Al N Al N Al N Al N Al N Al N Al N Al N Al N Al N Al N Al N Al N Al N Al N Al N Al N Al N Al N Al N Al N Al N Al N Al N Al N Al N Al N Al N Al N Al N Al N Al N Al N Al N Al N Al N Al N Al N Si Si Ti Ti Si Si Si Si Ti Ti Si Si Si Si Ti Ti Si Si Si Si Ti Ti Si Si Si Si Ti Ti Si Si Si Si Ti Ti Si Si Si Si Ti Ti Si Si Si Si Ti Ti Si Si Si Si Ti Ti Si Si Si Si Ti Ti Si Si Si Si Ti Ti Si Si Si Si Ti Ti Si Si Si Si Ti Ti Si Si Si Si Ti Ti Si Si Si Si Ti Ti Si Si Si Si Ti Ti Si Si", "substrate_atoms": 168, "positions_from_the_learned_potential_A": [[-12.41, 4.84, 6.96], [-12.41, 3.09, 6.77], [-13.96, 2.5, 7.53], [-13.96, 0.6, 7.6], [-13.96, 4.95, 9.44], [-13.96, 3.06, 9.41], [-15.51, 2.49, 10.29], [-15.51, 0.59, 10.29], [-12.41, 4.96, 12.09], [-12.41, 3.07, 12.09], [-13.96, 2.48, 12.98], [-13.96, 0.58, 12.98], [-13.96, 4.96, 14.77], [-13.96, 3.07, 14.77], [-15.51, 2.48, 15.67], [-15.51, 0.58, 15.67], [-12.41, 4.96, 17.46], [-12.41, 3.07, 17.46], [-13.96, 2.48, 18.35], [-13.96, 0.58, 18.35], [-13.96, 4.96, 20.11], [-13.97, 3.07, 20.14], [-15.51, 2.49, 21.03], [-15.5, 0.6, 21.01], [-12.43, 4.95, 22.76], [-12.4, 3.08, 22.76], [-13.91, 2.53, 23.72], [-13.93, 0.63, 23.67], [-9.31, 4.84, 6.96], [-9.31, 3.09, 6.77], [-10.86, 2.5, 7.53], [-10.86, 0.6, 7.6], [-10.86, 4.95, 9.44], [-10.86, 3.06, 9.41], [-12.41, 2.49, 10.29], [-12.41, 0.59, 10.29], [-9.3, 4.96, 12.09], [-9.3, 3.07, 12.09], [-10.86, 2.48, 12.98], [-10.86, 0.58, 12.98], [-10.86, 4.96, 14.77], [-10.86, 3.07, 14.77], [-12.41, 2.48, 15.67], [-12.41, 0.58, 15.67], [-9.3, 4.96, 17.46], [-9.3, 3.07, 17.46], [-10.86, 2.48, 18.35], [-10.86, 0.58, 18.35], [-10.86, 4.95, 20.11], [-10.85, 3.06, 20.13], [-12.42, 2.47, 20.97], [-12.41, 0.58, 21.0], [-9.3, 4.91, 22.69], [-9.3, 3.04, 22.74], [-10.84, 2.45, 23.56], [-10.85, 0.57, 23.56], [-6.21, 4.84, 6.96], [-6.2, 3.09, 6.77], [-7.75, 2.5, 7.53], [-7.76, 0.6, 7.6], [-7.76, 4.95, 9.44], [-7.76, 3.06, 9.41], [-9.31, 2.49, 10.29], [-9.31, 0.59, 10.29], [-6.2, 4.96, 12.09], [-6.2, 3.07, 12.09], [-7.75, 2.48, 12.98], [-7.75, 0.58, 12.98], [-7.75, 4.96, 14.77], [-7.75, 3.07, 14.77], [-9.3, 2.48, 15.67], [-9.3, 0.58, 15.67], [-6.2, 4.96, 17.46], [-6.2, 3.07, 17.46], [-7.75, 2.48, 18.35], [-7.75, 0.58, 18.35], [-7.72, 4.95, 20.12], [-7.72, 3.05, 20.15], [-9.29, 2.45, 20.95], [-9.29, 0.57, 20.97], [-6.17, 4.93, 22.91], [-6.22, 3.03, 22.91], [-7.82, 2.43, 23.72], [-7.8, 0.52, 23.7], [-3.1, 4.84, 6.96], [-3.1, 3.09, 6.77], [-4.65, 2.5, 7.53], [-4.65, 0.6, 7.6], [-4.65, 4.95, 9.44], [-4.65, 3.06, 9.41], [-6.2, 2.49, 10.29], [-6.2, 0.59, 10.29], [-3.1, 4.96, 12.09], [-3.1, 3.07, 12.09], [-4.65, 2.48, 12.98], [-4.65, 0.58, 12.98], [-4.65, 4.96, 14.77], [-4.65, 3.07, 14.77], [-6.2, 2.48, 15.67], [-6.2, 0.58, 15.67], [-3.1, 4.96, 17.46], [-3.1, 3.07, 17.46], [-4.65, 2.48, 18.35], [-4.65, 0.58, 18.35], [-4.66, 4.96, 20.15], [-4.65, 3.06, 20.18], [-6.19, 2.45, 21.06], [-6.2, 0.55, 21.11], [-3.18, 4.96, 22.85], [-3.11, 3.06, 22.93], [-4.67, 2.43, 23.81], [-4.66, 0.56, 23.86], [-0.0, 4.84, 6.96], [-0.0, 3.09, 6.77], [-1.55, 2.5, 7.53], [-1.55, 0.6, 7.6], [-1.55, 4.95, 9.44], [-1.55, 3.06, 9.41], [-3.1, 2.49, 10.29], [-3.1, 0.59, 10.29], [-0.0, 4.96, 12.09], [-0.0, 3.07, 12.09], [-1.55, 2.48, 12.98], [-1.55, 0.58, 12.98], [-1.55, 4.96, 14.77], [-1.55, 3.07, 14.77], [-3.1, 2.48, 15.67], [-3.1, 0.58, 15.67], [-0.0, 4.96, 17.46], [-0.0, 3.07, 17.46], [-1.55, 2.48, 18.35], [-1.55, 0.58, 18.35], [-1.56, 4.97, 20.15], [-1.56, 3.07, 20.18], [-3.1, 2.47, 21.08], [-3.12, 0.57, 21.07], [-18.59, 0.02, 22.86], [-18.59, 3.1, 22.9], [-1.52, 2.5, 23.8], [-1.59, 0.61, 23.66], [-15.51, 4.84, 6.96], [-15.51, 3.09, 6.77], [-17.06, 2.5, 7.53], [-17.06, 0.6, 7.6], [-17.06, 4.95, 9.44], [-17.06, 3.06, 9.41], [-0.0, 2.49, 10.29], [-0.0, 0.59, 10.29], [-15.51, 4.96, 12.09], [-15.51, 3.07, 12.09], [-17.06, 2.48, 12.98], [-17.06, 0.58, 12.98], [-17.06, 4.96, 14.77], [-17.06, 3.07, 14.77], [-18.61, 2.48, 15.67], [-18.61, 0.58, 15.67], [-15.51, 4.96, 17.46], [-15.51, 3.07, 17.46], [-17.06, 2.48, 18.35], [-17.06, 0.58, 18.35], [-17.07, 0.0, 20.13], [-17.07, 3.08, 20.16], [-18.61, 2.49, 21.06], [-18.61, 0.59, 21.07], [-15.47, 0.02, 22.76], [-15.48, 3.11, 22.84], [-17.02, 2.56, 23.83], [-16.98, 0.66, 23.69], [-15.45, 1.62, 39.31], [-17.2, 0.05, 38.73], [-13.07, 1.34, 38.41], [-14.93, 3.9, 37.6], [-15.58, 1.43, 36.99], [-17.44, 3.94, 36.27], [-13.31, 0.21, 36.0], [-15.14, 2.78, 35.02], [-15.82, 0.26, 34.73], [-13.02, 1.56, 33.81], [-13.67, 4.05, 33.5], [-15.54, 1.58, 32.57], [-16.03, 4.06, 32.3], [-13.25, 0.35, 31.37], [-13.9, 2.84, 31.06], [-15.79, 0.39, 30.15], [-16.41, 2.86, 29.88], [-13.67, 4.16, 28.88], [-14.17, 1.65, 28.62], [-16.1, 4.11, 27.85], [-16.63, 1.64, 27.41], [-14.1, 3.05, 26.54], [-14.22, 0.58, 25.49], [-16.57, 4.9, 25.31], [-1.49, 2.86, 39.31], [-3.24, 1.29, 38.73], [-17.72, 2.58, 38.41], [-0.97, 0.17, 37.6], [-1.62, 2.68, 36.99], [-3.49, 0.21, 36.27], [-17.96, 1.45, 36.0], [-1.19, 4.02, 35.02], [-1.86, 1.5, 34.73], [-17.67, 2.8, 33.81], [-18.32, 0.32, 33.5], [-1.59, 2.82, 32.57], [-2.07, 0.33, 32.3], [-17.9, 1.59, 31.37], [-18.55, 4.08, 31.06], [-1.81, 1.62, 30.15], [-2.45, 4.09, 29.85], [-18.29, 0.41, 28.9], [-0.17, 2.87, 28.71], [-2.12, 0.45, 27.83], [-2.59, 2.95, 27.24], [-18.52, 4.05, 26.56], [-0.36, 1.64, 26.35], [-1.93, 0.13, 25.37], [-6.14, 4.11, 39.31], [-7.9, 2.54, 38.73], [-3.77, 3.83, 38.41], [-5.62, 1.42, 37.6], [-6.28, 3.92, 36.99], [-8.14, 1.45, 36.27], [-4.0, 2.7, 36.0], [-5.84, 0.29, 35.02], [-6.52, 2.74, 34.73], [-3.71, 4.04, 33.81], [-4.36, 1.56, 33.5], [-6.24, 4.06, 32.57], [-6.72, 1.58, 32.3], [-3.95, 2.84, 31.37], [-4.6, 0.35, 31.06], [-6.41, 2.92, 30.09], [-7.1, 0.44, 29.82], [-4.28, 1.73, 28.83], [-4.71, 4.21, 28.54], [-6.67, 1.69, 27.59], [-7.19, 4.19, 27.46], [-4.46, 0.47, 26.11], [-5.08, 2.97, 26.28], [-8.24, 4.74, 25.31], [-10.8, 0.38, 39.31], [-12.55, 3.78, 38.73], [-8.42, 0.1, 38.41], [-10.28, 2.66, 37.6], [-10.93, 0.19, 36.99], [-12.79, 2.7, 36.27], [-8.66, 3.94, 36.0], [-10.49, 1.53, 35.02], [-11.17, 3.99, 34.73], [-8.37, 0.32, 33.81], [-9.01, 2.8, 33.5], [-10.89, 0.33, 32.57], [-11.37, 2.82, 32.3], [-8.6, 4.08, 31.37], [-9.25, 1.6, 31.06], [-11.1, 4.17, 30.14], [-11.82, 1.64, 29.85], [-8.89, 2.96, 28.9], [-9.47, 0.47, 28.54], [-11.19, 2.95, 27.97], [-12.11, 0.49, 27.32], [-9.18, 2.01, 26.49], [-10.57, 0.22, 25.28], [-11.7, 3.12, 25.79]], "relaxed_positions_A": [[-12.41, 4.84, 6.96], [-12.41, 3.09, 6.77], [-13.96, 2.5, 7.53], [-13.96, 0.6, 7.6], [-13.96, 4.95, 9.44], [-13.96, 3.06, 9.41], [-15.51, 2.49, 10.29], [-15.51, 0.59, 10.29], [-12.41, 4.96, 12.09], [-12.41, 3.07, 12.09], [-13.96, 2.48, 12.98], [-13.96, 0.58, 12.98], [-13.96, 4.96, 14.77], [-13.96, 3.07, 14.77], [-15.51, 2.48, 15.67], [-15.51, 0.58, 15.67], [-12.41, 4.96, 17.46], [-12.41, 3.07, 17.46], [-13.96, 2.48, 18.35], [-13.96, 0.58, 18.35], [-13.96, 4.97, 20.13], [-13.97, 3.08, 20.13], [-15.51, 2.5, 21.05], [-15.5, 0.61, 21.01], [-12.42, 4.97, 22.79], [-12.4, 3.1, 22.75], [-13.91, 2.57, 23.76], [-13.93, 0.67, 23.66], [-9.31, 4.84, 6.96], [-9.31, 3.09, 6.77], [-10.86, 2.5, 7.53], [-10.86, 0.6, 7.6], [-10.86, 4.95, 9.44], [-10.86, 3.06, 9.41], [-12.41, 2.49, 10.29], [-12.41, 0.59, 10.29], [-9.3, 4.96, 12.09], [-9.3, 3.07, 12.09], [-10.86, 2.48, 12.98], [-10.86, 0.58, 12.98], [-10.86, 4.96, 14.77], [-10.86, 3.07, 14.77], [-12.41, 2.48, 15.67], [-12.41, 0.58, 15.67], [-9.3, 4.96, 17.46], [-9.3, 3.07, 17.46], [-10.86, 2.48, 18.35], [-10.86, 0.58, 18.35], [-10.86, 4.95, 20.12], [-10.85, 3.06, 20.13], [-12.42, 2.48, 20.99], [-12.41, 0.59, 21.01], [-9.29, 4.91, 22.72], [-9.29, 3.04, 22.75], [-10.84, 2.48, 23.6], [-10.83, 0.58, 23.59], [-6.21, 4.84, 6.96], [-6.2, 3.09, 6.77], [-7.75, 2.5, 7.53], [-7.76, 0.6, 7.6], [-7.76, 4.95, 9.44], [-7.76, 3.06, 9.41], [-9.31, 2.49, 10.29], [-9.31, 0.59, 10.29], [-6.2, 4.96, 12.09], [-6.2, 3.07, 12.09], [-7.75, 2.48, 12.98], [-7.75, 0.58, 12.98], [-7.75, 4.96, 14.77], [-7.75, 3.07, 14.77], [-9.3, 2.48, 15.67], [-9.3, 0.58, 15.67], [-6.2, 4.96, 17.46], [-6.2, 3.07, 17.46], [-7.75, 2.48, 18.35], [-7.75, 0.58, 18.35], [-7.72, 4.95, 20.14], [-7.73, 3.05, 20.14], [-9.29, 2.45, 20.98], [-9.3, 0.57, 20.97], [-6.17, 4.91, 22.91], [-6.24, 3.01, 22.91], [-7.84, 2.43, 23.81], [-7.78, 0.51, 23.66], [-3.1, 4.84, 6.96], [-3.1, 3.09, 6.77], [-4.65, 2.5, 7.53], [-4.65, 0.6, 7.6], [-4.65, 4.95, 9.44], [-4.65, 3.06, 9.41], [-6.2, 2.49, 10.29], [-6.2, 0.59, 10.29], [-3.1, 4.96, 12.09], [-3.1, 3.07, 12.09], [-4.65, 2.48, 12.98], [-4.65, 0.58, 12.98], [-4.65, 4.96, 14.77], [-4.65, 3.07, 14.77], [-6.2, 2.48, 15.67], [-6.2, 0.58, 15.67], [-3.1, 4.96, 17.46], [-3.1, 3.07, 17.46], [-4.65, 2.48, 18.35], [-4.65, 0.58, 18.35], [-4.66, 4.95, 20.16], [-4.65, 3.05, 20.18], [-6.2, 2.45, 21.09], [-6.19, 0.55, 21.09], [-3.17, 4.95, 22.86], [-3.12, 3.06, 22.93], [-4.69, 2.43, 23.83], [-4.66, 0.55, 23.84], [-0.0, 4.84, 6.96], [-0.0, 3.09, 6.77], [-1.55, 2.5, 7.53], [-1.55, 0.6, 7.6], [-1.55, 4.95, 9.44], [-1.55, 3.06, 9.41], [-3.1, 2.49, 10.29], [-3.1, 0.59, 10.29], [0.0, 4.96, 12.09], [0.0, 3.07, 12.09], [-1.55, 2.48, 12.98], [-1.55, 0.58, 12.98], [-1.55, 4.96, 14.77], [-1.55, 3.07, 14.77], [-3.1, 2.48, 15.67], [-3.1, 0.58, 15.67], [0.0, 4.96, 17.46], [0.0, 3.07, 17.46], [-1.55, 2.48, 18.35], [-1.55, 0.58, 18.35], [-1.55, 4.97, 20.17], [-1.56, 3.06, 20.18], [-3.1, 2.47, 21.09], [-3.12, 0.57, 21.07], [-18.59, 0.02, 22.89], [-18.59, 3.1, 22.9], [-1.53, 2.51, 23.84], [-1.59, 0.6, 23.67], [-15.51, 4.84, 6.96], [-15.51, 3.09, 6.77], [-17.06, 2.5, 7.53], [-17.06, 0.6, 7.6], [-17.06, 4.95, 9.44], [-17.06, 3.06, 9.41], [-0.0, 2.49, 10.29], [-0.0, 0.59, 10.29], [-15.51, 4.96, 12.09], [-15.51, 3.07, 12.09], [-17.06, 2.48, 12.98], [-17.06, 0.58, 12.98], [-17.06, 4.96, 14.77], [-17.06, 3.07, 14.77], [-18.61, 2.48, 15.67], [-18.61, 0.58, 15.67], [-15.51, 4.96, 17.46], [-15.51, 3.07, 17.46], [-17.06, 2.48, 18.35], [-17.06, 0.58, 18.35], [-17.07, 0.0, 20.15], [-17.07, 3.08, 20.16], [-18.61, 2.49, 21.08], [-18.61, 0.59, 21.08], [-15.46, 0.04, 22.78], [-15.49, 3.13, 22.84], [-17.02, 2.58, 23.86], [-16.98, 0.68, 23.71], [-15.45, 1.67, 39.35], [-17.2, 0.1, 38.77], [-13.07, 1.39, 38.45], [-14.93, 3.95, 37.64], [-15.59, 1.48, 37.03], [-17.45, 3.99, 36.31], [-13.31, 0.26, 36.04], [-15.15, 2.82, 35.06], [-15.83, 0.31, 34.77], [-13.02, 1.61, 33.85], [-13.67, 4.1, 33.54], [-15.55, 1.63, 32.61], [-16.03, 4.11, 32.34], [-13.26, 0.4, 31.41], [-13.91, 2.89, 31.1], [-15.8, 0.41, 30.17], [-16.39, 2.88, 29.92], [-13.7, 4.22, 28.9], [-14.18, 1.71, 28.67], [-16.09, 4.09, 27.85], [-16.61, 1.61, 27.43], [-14.1, 3.07, 26.54], [-14.23, 0.61, 25.51], [-16.56, 4.89, 25.33], [-1.5, 2.91, 39.35], [-3.25, 1.34, 38.77], [-17.73, 2.63, 38.45], [-0.97, 0.22, 37.64], [-1.63, 2.73, 37.03], [-3.49, 0.26, 36.31], [-17.96, 1.5, 36.04], [-1.19, 4.07, 35.06], [-1.87, 1.55, 34.77], [-17.68, 2.85, 33.85], [-18.32, 0.37, 33.54], [-1.59, 2.87, 32.61], [-2.07, 0.38, 32.34], [-17.91, 1.64, 31.41], [-18.56, 4.13, 31.1], [-1.81, 1.65, 30.18], [-2.43, 4.12, 29.91], [-18.29, 0.44, 28.93], [-0.19, 2.92, 28.75], [-2.15, 0.45, 27.87], [-2.58, 2.95, 27.26], [-18.51, 4.03, 26.57], [-0.4, 1.6, 26.45], [-1.93, 0.12, 25.4], [-6.15, 4.16, 39.35], [-7.9, 2.59, 38.77], [-3.77, 3.88, 38.45], [-5.63, 1.47, 37.64], [-6.28, 3.97, 37.03], [-8.14, 1.5, 36.31], [-4.01, 2.75, 36.04], [-5.84, 0.34, 35.06], [-6.52, 2.79, 34.77], [-3.72, 4.09, 33.85], [-4.37, 1.61, 33.54], [-6.24, 4.11, 32.61], [-6.73, 1.63, 32.34], [-3.95, 2.89, 31.41], [-4.6, 0.4, 31.1], [-6.42, 2.96, 30.1], [-7.12, 0.47, 29.84], [-4.27, 1.78, 28.9], [-4.74, 4.26, 28.56], [-6.74, 1.71, 27.58], [-7.17, 4.18, 27.46], [-4.49, 0.44, 26.02], [-5.08, 2.95, 26.28], [-8.18, 4.96, 25.35], [-10.8, 0.43, 39.35], [-12.55, 3.83, 38.77], [-8.42, 0.15, 38.45], [-10.28, 2.71, 37.64], [-10.93, 0.24, 37.03], [-12.8, 2.75, 36.31], [-8.66, 3.99, 36.04], [-10.49, 1.58, 35.06], [-11.17, 4.04, 34.77], [-8.37, 0.36, 33.85], [-9.02, 2.85, 33.54], [-10.9, 0.38, 32.61], [-11.38, 2.87, 32.34], [-8.6, 4.13, 31.41], [-9.25, 1.65, 31.1], [-11.09, 4.22, 30.18], [-11.8, 1.68, 29.89], [-8.92, 3.06, 28.93], [-9.5, 0.56, 28.53], [-11.3, 3.01, 27.98], [-12.13, 0.54, 27.32], [-9.26, 2.32, 26.44], [-10.51, 0.3, 25.34], [-11.76, 3.22, 25.78]], "largest_force_eV_per_A": 0.053}, "notes_on_the_results": {"warnings": ["The joined cell has rearranged, moving an atom of Si in TiSi₂ by 1.9 Å, and another search could end elsewhere."]}, "run_times": ["structure search with the learned potential PET-MAD and D3 (264 atoms): 719 s on 16 vCPUs (AMD EPYC).", "r²SCAN+rVV10 potentials and edges of a bulk crystal in our DFT code (4 atoms): 4 s on 16 vCPUs (AMD EPYC).", "HSE06 band edges of a bulk crystal in our DFT code (4 atoms): 8 s on 16 vCPUs (Intel Xeon).", "r²SCAN+rVV10 relaxation of a slab in our DFT code, 3 runs (96 to 264 atoms): 90 to 1,165 s each on 16 vCPUs (AMD EPYC).", "r²SCAN+rVV10 single point of a slab in our DFT code (264 atoms): 577 s on 60 vCPUs (Intel Xeon).", "r²SCAN+rVV10 single point of a slab in our DFT code, 2 runs (96 to 168 atoms): 77 to 104 s each on 16 vCPUs (AMD EPYC, Intel Xeon)."]}